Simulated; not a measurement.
{"subject": "Segregation of Hf to the Σ7 (21-30)[0001] symmetric tilt boundary of Ru (hcp)", "series": ["Guests at the Σ7 (21-30)[0001] symmetric tilt boundary of Ru (hcp), in which the guest changes", "Hf at the grain boundaries of Ru (hcp), in which the boundary changes", "Hf at the Σ7 (21-30)[0001] symmetric tilt boundary of hcp metals, in which the host changes"], "method": "Plane-wave PAW r²SCAN, at a cutoff of 450 eV, with no spin–orbit coupling, zero-point energy or entropy. The periodic cell has 108 sites and one guest for every 0.61 nm² of the boundary, 8.3 Å from its images. Its size is fixed, and its second boundary, whose atoms are held, is 12.2 Å away. The learned potential PET-MAD proposed forms at the boundary from 31 starts. r²SCAN relaxed 7 of those forms, mostly the likeliest to be lowest. The perfect crystal, in a cell of 96 sites, was searched likewise. The starts had the guest both on sites and in holes, and an atom that it replaces goes to the perfect crystal. A guest beside a vacancy wasn't tried, and a large one may lie lower there. Relaxations ran to 0.015 eV/Å, looser than the program's default, on 6 k-points with a Gaussian smearing of 0.25 eV. Each energy is a single point on 39 k-points, at a smearing of 0.15 eV, with a search for lower electronic states, extrapolated to no smearing. In those the program solves a few k-points and interpolates to the rest, which isn't its default, and the search's trials take a coarser mesh. The other cells' meshes are about as dense. The other methods are such single points on r²SCAN's lowest structures, scaled to their own volume of Ru: PBEsol (360 eV, lengths × 0.9954) and RPBE (360 eV, lengths × 1.0116). Neighbours are an element's atoms up to 1.25 times as far as its nearest. A segregation energy is a form's energy less that of the guest's lowest form in the perfect crystal, so a negative one means that the boundary binds it. Whether the guest would dissolve or precipitate isn't tested.", "known_errors": "In our tests on 14 cases in metals, twice the area moved the lowest segregation energy by 0.04 eV on average (6% of the mean size, and at most 0.20 eV), and the change in the work of separation by 0.05 eV on average (5% of the mean size, and at most 0.39 eV). Harder searches on other potentials found a form over 0.05 eV lower, in the bulk or at the boundary, in none of 40 random cases, and on the faces in 1 of 40.", "lab_check": "This sort missed its lab check, of segregation energies in metals. Differences between guests' enthalpies in one metal were off by 0.43 eV, or 139% of their measured size. The median of three of our higher-energy boundaries stood for a polycrystal. Ours is the lowest site's energy at 0 K, while a measurement is made hot, and averages over many sites.", "clean_boundary": {"method": "r²SCAN", "crystal": "hcp", "sigma": 7, "disorientation_deg": 21.79, "energy_J_m2": 1.841, "excess_volume_A": 0.29, "work_of_separation_J_m2": 5.22, "roomiest_hole_radius_A": 2.02, "roomiest_hole_radius_in_the_bulk_A": 1.89, "repeat_in_coincidence_cells": 1, "found_by": "A search of 1,330 trials on interatomic potentials, ranked by the learned PET-MAD, varied the grains' slide, the boundary's number of atoms and its repeat, at the crystal's composition. r²SCAN relaxed the lowest candidates, and this is the lowest of those that ended soundly, or the simplest that ties with it."}, "in_the_perfect_crystal": [{"form": "in place of Ru", "r²SCAN": {"site_without_the_guest": {"neighbours": "12 Ru at a mean 2.67 Å", "Voronoi_volume_A3": 13.5}, "guest_to_neighbours_A": {"Ru": [2.71, 2.71, 2.71, 2.71, 2.71, 2.71, 2.76, 2.76, 2.76, 2.76, 2.76, 2.76]}, "guest_Voronoi_volume_A3": 14.4, "largest_move_of_the_host_A": 0.06, "guest_Bader_charge_e": 1.61, "guest_Hirshfeld_moment_muB": 0.0}, "PBEsol": {"guest_Hirshfeld_moment_muB": 0.0}, "RPBE": {"guest_Hirshfeld_moment_muB": 0.0}}], "at_the_boundary": [{"form": "in place of Ru, 1.0 Å from the plane (the roomiest site)", "such_places_per_nm2": 3.28, "r²SCAN": {"site_without_the_guest": {"neighbours": "13 Ru at a mean 2.87 Å", "Voronoi_volume_A3": 16.5}, "guest_off_that_site_A": 0.34, "guest_to_neighbours_A": {"Ru": [2.72, 2.76, 2.78, 2.88, 2.88, 2.92, 2.92, 2.97, 2.97, 3.02, 3.02, 3.24, 3.32]}, "guest_Voronoi_volume_A3": 17.5, "largest_move_of_the_host_A": 0.16, "guest_Bader_charge_e": 1.72, "guest_Hirshfeld_moment_muB": 0.0, "segregation_energy_eV": -1.93}, "PBEsol": {"guest_Hirshfeld_moment_muB": 0.0}, "RPBE": {"guest_Hirshfeld_moment_muB": 0.0}}, {"form": "in place of Ru, 2.7 Å from the plane", "such_places_per_nm2": 3.28, "r²SCAN": {"site_without_the_guest": {"neighbours": "11 Ru at a mean 2.69 Å", "Voronoi_volume_A3": 14.5}, "guest_off_that_site_A": 0.48, "guest_to_neighbours_A": {"Ru": [2.71, 2.72, 2.8, 2.88, 2.88, 2.88, 2.88, 2.88, 2.88, 3.13, 3.13, 3.15, 3.19]}, "guest_Voronoi_volume_A3": 17.2, "largest_move_of_the_host_A": 0.63, "guest_Bader_charge_e": 1.71, "guest_Hirshfeld_moment_muB": 0.0, "segregation_energy_eV": -1.06}}, {"form": "on a site of Ru, whose atom it has pushed into a hole, 1.0 Å from the plane", "such_places_per_nm2": 3.28, "r²SCAN": {"site_without_the_guest": {"neighbours": "13 Ru at a mean 2.87 Å", "Voronoi_volume_A3": 16.5}, "guest_off_that_site_A": 0.42, "guest_to_neighbours_A": {"Ru": [2.77, 2.84, 2.85, 2.94, 2.94, 2.95, 2.95, 2.99, 2.99, 3.01, 3.01, 3.14, 3.14, 3.43]}, "guest_Voronoi_volume_A3": 18.1, "largest_move_of_the_host_but_for_the_pushed_atom_A": 1.22, "guest_Bader_charge_e": 1.75, "guest_Hirshfeld_moment_muB": 0.0, "segregation_energy_eV": -0.96}}, {"form": "in place of Ru, 1.1 Å from the plane", "such_places_per_nm2": 3.28, "r²SCAN": {"site_without_the_guest": {"neighbours": "9 Ru at a mean 2.69 Å", "Voronoi_volume_A3": 15.2}, "guest_to_neighbours_A": {"Ru": [2.52, 2.68, 2.68, 2.76, 2.85, 2.86, 2.87, 2.97, 2.97, 3.05, 3.05]}, "guest_Voronoi_volume_A3": 16.4, "largest_move_of_the_host_A": 0.17, "guest_Bader_charge_e": 1.6, "guest_Hirshfeld_moment_muB": 0.0, "segregation_energy_eV": -0.91}}, {"form": "in place of Ru, 0.8 Å from the plane", "such_places_per_nm2": 3.28, "r²SCAN": {"site_without_the_guest": {"neighbours": "12 Ru at a mean 2.73 Å", "Voronoi_volume_A3": 14.3}, "guest_to_neighbours_A": {"Ru": [2.67, 2.67, 2.72, 2.72, 2.73, 2.77, 2.81, 2.82, 2.89, 2.91, 2.93, 3.01]}, "guest_Voronoi_volume_A3": 15.5, "largest_move_of_the_host_A": 0.14, "guest_Bader_charge_e": 1.6, "guest_Hirshfeld_moment_muB": 0.0, "segregation_energy_eV": -0.81}}, {"form": "in place of Ru, 2.3 Å from the plane", "such_places_per_nm2": 3.28, "r²SCAN": {"site_without_the_guest": {"neighbours": "11 Ru at a mean 2.68 Å", "Voronoi_volume_A3": 14.2}, "guest_to_neighbours_A": {"Ru": [2.55, 2.7, 2.7, 2.7, 2.84, 2.84, 2.87, 2.87, 2.88, 3.01, 3.05, 3.15]}, "guest_Voronoi_volume_A3": 16.0, "largest_move_of_the_host_A": 0.42, "guest_Bader_charge_e": 1.61, "guest_Hirshfeld_moment_muB": 0.0, "segregation_energy_eV": -0.79}}, {"form": "in place of Ru, 1.8 Å from the plane (the tightest site)", "such_places_per_nm2": 3.28, "r²SCAN": {"site_without_the_guest": {"neighbours": "11 Ru at a mean 2.64 Å", "Voronoi_volume_A3": 13.3}, "guest_to_neighbours_A": {"Ru": [2.45, 2.55, 2.6, 2.69, 2.69, 2.79, 2.79, 2.79, 2.84, 2.84, 2.98]}, "guest_Voronoi_volume_A3": 14.6, "largest_move_of_the_host_A": 0.2, "guest_Bader_charge_e": 1.57, "guest_Hirshfeld_moment_muB": 0.0, "segregation_energy_eV": -0.27}}], "lowest_form": {"segregation_energy_eV": {"r²SCAN": -1.93, "PBEsol": -2.04, "RPBE": -1.86}, "agreement": "The methods agree on the sign. In r²SCAN, PBEsol and RPBE the boundary binds the guest. They span 0.18 eV, or 9% of the largest."}, "cohesion": {"method": "The cell is parted at the weakest cut that was found for the clean boundary (others may be as weak) by 13 Å of vacuum, with a dipole correction, and relaxed. The change in the work of separation is the guest's energy on the faces less that in its lowest form at the boundary (Rice and Wang's measure), so a positive one strengthens it and a negative one embrittles it. This is ideal brittle parting, with no plasticity, and it matters only as far as the guest gathers there. r²SCAN relaxed 4 of the potential's forms on the faces. Some places that would also draw an added Ru atom out of the perfect crystal aren't counted for an added guest.", "lab_check": "This sort passed its lab check, of the sign of a guest's effect on cohesion in metals. Most of those measurements are loose, and the size of the change is unchecked.", "doubts": ["Some of these results are doubtful; see the notes after them."], "with_the_guest_in_its_lowest_form_on_or_just_under_either_face": {"form": "in place of Ru, 0.3 Å beneath the outermost plane of a face, though open to the vacuum", "r²SCAN": {"site_without_the_guest": {"neighbours": "7 Ru at a mean 2.66 Å"}, "guest_to_neighbours_A": {"Ru": [2.7, 2.7, 2.7, 2.77, 2.77, 2.79, 2.85]}, "largest_move_of_the_host_A": 0.09, "guest_Bader_charge_e": 1.47, "guest_Hirshfeld_moment_muB": 0.01, "change_in_work_function_eV": -0.25, "segregation_energy_eV": -1.59}, "PBEsol": {"guest_Hirshfeld_moment_muB": 0.0}, "RPBE": {"guest_Hirshfeld_moment_muB": 0.0}, "change_in_work_of_separation_eV_per_guest": {"r²SCAN": 0.34, "PBEsol": 0.15, "RPBE": 0.32}, "at_this_coverage": {"r²SCAN": {"J_m2": 0.09, "percent_of_the_clean_work": 1.7}}, "agreement": "The methods agree on the sign. In r²SCAN, PBEsol and RPBE it raises the work of separation of the boundary. They span 0.19 eV, or 56% of the largest."}, "with_the_guest_left_where_that_cut_finds_it": {"form": "in place of Ru, 0.5 Å beneath the outermost plane of a face, though open to the vacuum", "r²SCAN": {"site_without_the_guest": {"neighbours": "8 Ru at a mean 2.63 Å"}, "guest_off_that_site_A": 0.35, "guest_to_neighbours_A": {"Ru": [2.71, 2.72, 2.72, 2.76, 2.76, 2.77, 2.93, 2.94]}, "largest_move_of_the_host_A": 0.08, "guest_Bader_charge_e": 1.53, "guest_Hirshfeld_moment_muB": 0.01, "change_in_work_function_eV": -0.2, "segregation_energy_eV": -1.27}, "PBEsol": {"guest_Hirshfeld_moment_muB": 0.0}, "RPBE": {"guest_Hirshfeld_moment_muB": 0.0}, "change_in_work_of_separation_eV_per_guest": {"r²SCAN": 0.66, "PBEsol": 0.46, "RPBE": 0.61}, "at_this_coverage": {"r²SCAN": {"J_m2": 0.17, "percent_of_the_clean_work": 3.3}}, "agreement": "The methods agree on the sign. In r²SCAN, PBEsol and RPBE it raises the work of this parting, which isn't the easiest. They span 0.20 eV, or 30% of the largest."}, "notes_on_the_results": {"doubts": ["In r²SCAN, PBEsol and RPBE, on the faces, the cell without the guest is magnetic, which may be an artefact."]}}, "structure": {"about": "The lowest form at the boundary, relaxed in r²SCAN, in Å, from the guest outwards. The boundary is normal to z.", "cell": [[4.262, 7.154, 0.0], [-4.262, 7.154, 0.0], [0.0, 0.0, 24.483]], "atoms": "Hf 0.00 0.00 0.00; Ru 0.00 -2.72 -0.11; Ru 0.00 2.35 1.44; Ru 0.00 2.26 -1.61; Ru 2.16 0.82 1.71; Ru -2.16 0.82 1.71; Ru 2.17 0.71 -1.83; Ru -2.17 0.71 -1.83; Ru -2.17 -1.70 1.10; Ru 2.17 -1.70 1.10; Ru 2.16 -1.66 -1.29; Ru -2.16 -1.66 -1.29; Ru 0.00 0.29 3.23; Ru 0.00 -2.23 2.46; Ru 0.00 0.21 -3.40; Ru 0.00 -2.30 -2.63; Ru -2.11 2.81 -0.09; Ru 2.11 2.81 -0.09; Ru 2.13 -1.21 3.62; Ru -2.13 -1.21 3.62; Ru 0.00 4.44 -0.12; Ru -2.12 -1.30 -3.82; Ru 2.13 -1.30 -3.82; Ru 2.14 3.37 2.64; Ru -2.14 3.37 2.64; Ru 2.15 3.29 -2.79; Ru -2.15 3.29 -2.79; Ru 0.00 2.85 4.10; Ru 0.00 -4.82 1.40; Ru -2.13 1.32 4.38; Ru 2.13 1.32 4.38; Ru 0.00 2.78 -4.26; Ru 2.13 1.25 -4.54; Ru -2.13 1.25 -4.54; Ru 0.00 -4.96 -1.51; Ru 0.00 -1.73 5.07; Ru 0.00 4.91 2.48; Ru 0.00 4.83 -2.67; Ru 0.00 -1.83 -5.26; Ru 0.00 0.81 5.85; Ru 0.00 -4.29 4.11; Ru 0.00 0.72 -6.02; Ru 0.00 -4.37 -4.27; Ru 2.13 -3.26 5.32; Ru -2.13 -3.26 5.32; Ru 2.13 -0.71 6.26; Ru -2.13 -0.71 6.26; Ru 2.13 -3.36 -5.49; Ru -2.13 -3.36 -5.49; Ru 2.13 -0.80 -6.42; Ru -2.13 -0.80 -6.42; Ru 0.00 7.01 0.34; Ru 0.00 5.43 5.08; Ru 0.00 5.33 -5.27; Ru 2.13 1.83 7.00; Ru -2.13 1.83 7.00; Ru 0.00 -6.86 3.20; Ru 0.00 3.37 6.78; Ru 0.00 3.27 -6.96; Ru 2.13 1.73 -7.20; Ru -2.13 1.73 -7.20; Ru 0.00 -6.95 -3.41; Ru 0.00 -3.79 6.78; Ru 0.00 -1.24 7.73; Ru 0.00 -3.89 -6.95; Ru 0.00 -1.31 -7.90; Ru 0.00 1.31 8.43; Ru 0.00 -6.35 5.85; Ru 0.00 1.21 -8.64; Ru 2.13 -2.77 8.00; Ru -2.13 -2.77 8.00; Ru 0.00 -6.43 -6.02; Ru 2.13 -2.85 -8.16; Ru -2.13 -2.85 -8.16; Ru 2.13 -0.20 8.88; Ru -2.13 -0.20 8.88; Ru 2.13 -0.30 -9.10; Ru -2.13 -0.30 -9.10; Ru 0.00 5.91 7.73; Ru 0.00 5.84 -7.90; Ru 0.00 -3.25 9.48; Ru 2.13 2.33 9.59; Ru -2.13 2.33 9.59; Ru 0.00 -3.37 -9.63; Ru 0.00 3.90 9.48; Ru 0.00 -5.84 8.44; Ru 2.13 2.24 -9.80; Ru -2.13 2.24 -9.80; Ru 0.00 3.79 -9.63; Ru 0.00 -5.94 -8.64; Ru 0.00 -0.71 10.50; Ru 0.00 -0.85 -10.59; Ru 0.00 1.66 10.96; Ru 2.13 -2.17 10.76; Ru -2.13 -2.17 10.76; Ru 0.00 1.68 -11.15; Ru 2.13 -2.34 -10.86; Ru -2.13 -2.34 -10.86; Ru 2.13 0.13 -11.93; Ru -2.13 0.13 -11.93; Ru 0.00 -5.50 10.96; Ru 0.00 6.30 -10.59; Ru 0.00 6.45 10.50; Ru 0.00 -5.47 -11.15; Ru 0.00 -2.85 12.16; Ru -2.13 2.71 12.12; Ru 2.13 2.71 12.12; Ru 0.00 4.31 12.16"}, "run_times": ["relaxations with the learned potential PET-MAD, which propose the guest's sites, 3 runs (96 to 108 atoms): 93 to 143 s each on 16 vCPUs (AMD EPYC, Intel Xeon).", "r²SCAN relaxation, 15 runs (96 to 109 atoms): 79 to 912 s each on 8 vCPUs (AMD EPYC, AMD EPYC 9755, Intel Xeon).", "r²SCAN single point, with a search for lower electronic states, in the DFT code, 2 runs (96 atoms): 659 to 1,134 s each on 8 vCPUs (AMD EPYC, Intel Xeon).", "PBEsol stresses of the perfect crystal, for its lattice, in the DFT code (2 atoms): 13 s on 16 vCPUs (AMD EPYC).", "PBEsol single point, with a search for lower electronic states, in the DFT code, 4 runs (96 to 108 atoms): 295 to 722 s each on 8 vCPUs (AMD EPYC, Intel Xeon).", "RPBE stresses of the perfect crystal, for its lattice, in the DFT code (2 atoms): 13 s on 16 vCPUs (AMD EPYC).", "RPBE single point, with a search for lower electronic states, in the DFT code, 4 runs (96 to 108 atoms): 255 to 1,229 s each on 8 vCPUs (AMD EPYC, Intel Xeon).", "r²SCAN single point, with a search for lower electronic states, in the DFT code, 2 runs (108 atoms): 38 to 113 s each on one H200.", "r²SCAN single point, with a search for lower electronic states, in the DFT code, 7 runs (108 to 109 atoms): 514 to 1,738 s each on 16 vCPUs (AMD EPYC, Intel Xeon).", "r²SCAN relaxation, in which at least one calculation stopped for want of memory: 272 s on 8 vCPUs (AMD EPYC).", "r²SCAN relaxation (108 atoms): 410 s on 16 vCPUs (AMD EPYC).", "r²SCAN relaxation, 5 runs (108 atoms): 24 to 35 s each on one H100.", "r²SCAN single point, with a search for lower electronic states, in the DFT code, 3 runs (108 atoms): 114 to 132 s each on one H100.", "PBEsol single point, with a search for lower electronic states, in the DFT code, 2 runs (108 atoms): 46 s each on one H100.", "PBEsol single point, with a search for lower electronic states, in the DFT code (108 atoms): 59 s on one H200.", "RPBE single point, with a search for lower electronic states, in the DFT code, 2 runs (108 atoms): 49 to 51 s each on one H100.", "RPBE single point, with a search for lower electronic states, in the DFT code (108 atoms): 53 s on one H200."]}